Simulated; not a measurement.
{"formula": "Ti2Mn2Sn", "space_group": "Cmmm", "property": "plasma frequency and Fermi velocity", "method": {"name": "r²SCAN", "program": "The DFT code and BoltzTraP2 26.3.1", "known_error": "In our tests on 28 metals, its plasma frequencies missed the measured ones by 13% in the median and were mostly too high, most of all in the magnets Fe and FeSn, at 1.7 and 2.6 times the measured."}, "notes": ["BoltzTraP2 interpolated the bands from 402 irreducible k-points. The sums over the Fermi surface are at 300 K, without spin–orbit coupling. The plasma frequency is Drude's, unscreened. All electrons are taken to have one mean free path λ, which isn't calculated. Correlations that make electrons heavier are left out.", "These are the figures of the magnetic order that is given, and can change much with that order.", "The remaining notes are on the crystal's structure and ground state.", "r²SCAN can give a metal moments that are too large, or that the real one lacks, and can choose the wrong order.", "r²SCAN's large moments on Mn made several metals' volumes over 5% too large in our tests."], "structure": {"cell": {"a": 4.047, "b": 13.606, "c": 3.134}, "sites": [["Ti", "4i", 0, 0.1366, 0], ["Mn", "4j", 0, 0.3051, 0.5], ["Sn", "2c", 0.5, 0, 0.5]], "relaxed_in": "r²SCAN", "starting_structure": "a guess, made by putting other elements into a known structure and scaling its cell"}, "values": {"plasma_frequency_eV": 3.87, "rms_fermi_velocity_1e5_m_per_s": 3.65, "resistivity_times_mean_free_path_1e-16_ohm_m2": 13.4, "lowest_plasma_frequency_eV": 3.11, "highest_plasma_frequency_eV": 4.6, "resistivity_times_mean_free_path_along_best_axis_1e-16_ohm_m2": 10.7, "resistivity_times_mean_free_path_along_worst_axis_1e-16_ohm_m2": 18.3, "spin_polarisation_of_current_percent": 21}, "ground_state": {"method": "r²SCAN", "program": "dft", "energy_above_hull_meV_per_atom": 166, "magnetic_order": "ferrimagnetic"}, "notes_on_the_results": {"notes": ["The plasma frequency is 4.60 eV along c, 3.76 along a and 3.11 along b, with a root mean square of 3.87.", "The resistivity times λ is 10.7 × 10⁻¹⁶ Ω m² along c, 13.2 along a and 18.3 along b, with a harmonic mean of 13.4.", "The mean plasma frequency is 3.01 eV for the majority spin and 2.44 eV for the minority spin, which add in squares. In these sums the two spins have 0.22 and 0.52 states per eV and atom, with root-mean-square velocities of 5.17 and 2.75 × 10⁵ m/s. With one relaxation time, the current's spin polarisation is 21%, in favour of the majority spin.", "The remaining notes are on the crystal's structure and ground state.", "The search of magnetic orders also led to another form, with space group Cmmm and 17.34 Å³ per atom, which is 30 meV per atom lower, and which the energy above the hull doesn't count."]}, "run_times": {"this_property": ["r²SCAN single point with band energies, 3 runs (5 atoms, 960 k-points, spin-polarised): from 10 s (bands at 402 k-points) to 13 s (bands at 320 k-points) on 16 vCPUs (AMD EPYC), summing to 36 s.", "BoltzTraP2, band interpolation and Boltzmann transport, 2 runs (5 atoms, 13 bands): 8 s (165 irreducible k-points) and 9 s (402 irreducible k-points) on 4 vCPUs (AMD EPYC).", "Together these used 11 vCPU-minutes."]}}